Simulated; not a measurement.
{"formula": "Rb2Ag2SiS4", "space_group": "C2/c", "property": "orbital make-up of the electronic states", "method": {"name": "r²SCAN+rVV10, with Löwdin's projections of the states", "program": "our DFT code", "known_error": "In our tests on 61 crystals, our DFT code and VASP agreed within 0.05 eV on a centre and 1 point on a share nine times in ten, but another choice of orbitals often changes a share by 10 to 60% of itself, and typically moves a centre by 0.1 eV, or by 0.3 for an early metal's d and 0.7 for a metal's p."}, "notes": ["Our DFT code projects the states on free atoms' orbitals, made orthogonal by Löwdin's method, and our own script averages over energy, so counts and shares are approximate.", "A shell's centre is the mean energy of the middle 80% of its filled states, over all its element's atoms, and its marks are the means around their 10% and 90% points. Its count includes its share of the bonds, so a formally empty shell has one too.", "Energies are from the valence-band top, and states are counted down to −12 eV, or −17 for Rb 4p, Si 3p and S 3p. A shell may have gaps between its marks, so its centre is a mean and needn't be a level. Weight in a distant band can pull a mark far out, and the centre too.", "The shares of the highest filled and the lowest empty state are means over any states that are degenerate with them. Those within 0.3 eV can differ, since a flatter band nearby can outweigh that state.", "These states are calculated without spin–orbit coupling, which would split Rb 4p.", "The remaining notes are on the crystal's structure and ground state.", "r²SCAN+rVV10 puts Cu's and Ag's filled d levels too high, so such a compound's gap is typically 0.6 to 1.1 eV too narrow, and can close."], "caution": "Some of these results are doubtful; see the notes after them.", "structure": {"cell": {"a": 7.371, "b": 21.81, "c": 6.295, "beta": 115.83}, "sites": [["Rb", "4e", 0, 0.0587, 0.25], ["Rb", "4e", 0, 0.808, 0.25], ["Ag", "4e", 0, 0.3186, 0.25], ["Ag", "4e", 0, 0.4646, 0.25], ["Si", "4e", 0, 0.6229, 0.25], ["S", "8f", 0.1971, 0.3213, 0.6637], ["S", "8f", 0.1995, 0.4327, 0.0393]], "relaxed_in": "r²SCAN+rVV10", "starting_structure": "a guess, made by putting other elements into another crystal's structure, and relaxing or resizing it with learned potentials"}, "values": {"filled_shells": {"Rb 4p": {"electrons_per_atom": 6.0, "centre_eV": -10.53, "lower_mark_eV": -10.8, "upper_mark_eV": -10.3}, "Ag 4d": {"electrons_per_atom": 9.8, "centre_eV": -3.07, "lower_mark_eV": -4.2, "upper_mark_eV": -1.5}, "Si 3p": {"electrons_per_atom": 2.2, "centre_eV": null, "lower_mark_eV": null, "upper_mark_eV": -2.5}, "S 3p": {"electrons_per_atom": 4.9, "centre_eV": -2.36, "lower_mark_eV": -5.1, "upper_mark_eV": -0.5}}, "shares_within_0.3_eV_of_the_valence_band_top_percent": {"S 3p": 66, "Ag 4d": 25, "Si 3p": 1, "the rest": 8}, "shares_within_0.3_eV_of_the_conduction_band_bottom_percent": {"S 3p": 12, "Ag 4d": 5, "the rest": 82}, "shares_of_the_highest_filled_state_percent": {"S 3p": 60, "Ag 4d": 29, "Si 3p": 1, "the rest": 10}, "shares_of_the_lowest_empty_state_percent": {"S 3p": 9, "Ag 4d": 6, "the rest": 85}}, "ground_state": {"method": "r²SCAN+rVV10", "program": "our DFT code", "energy_above_hull_meV_per_atom": 0, "magnetic_order": "none"}, "notes_on_the_results": {"notes": ["Part of Si 3p lies far down, among the s bands, which pull its lower mark down to −12.6 eV, and can pull its centre too, which comes out at −6.86 eV, so neither is given as a value.", "The highest energy at which Rb 4p holds most of the states is −10.25 eV, and the next band begins 3.15 eV above that.", "The rest of the states lies in shells that aren't named, such as most elements' outer s, or in no orbital, as between the atoms. At the conduction-band bottom it is so large that the named shells are a poor description. Most metals' empty p shells aren't projected on, so their neighbours' counts and shares take in part of that weight."]}, "run_times": {"this_property": ["Our DFT code, r²SCAN+rVV10 single point with density of states (18 atoms, 5×5×5 k-mesh, 10×10×10 k-mesh for the density of states): 2.5 min on 16 vCPUs (Intel Xeon)."]}}